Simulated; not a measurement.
{"reaction": "MoH2(O)Cl2 + H2 → MoH3(O)Cl + HCl", "what": "Hydrogenolysis in the gas: one H of H2 takes the place of Cl on Mo, and that leaves with the other.", "about": "One reaction of two uncharged molecules in the gas. The first is a precursor for atomic layer or chemical vapour deposition, a fragment of one or the product of its earlier exchanges, and the other a co-reactant, etchant, by-product or radical that it may meet. Such reactions run where doses overlap, and are only analogues of those on a surface. The reaction was listed by rule, so the same pair may react faster in another way, and its molecules may never have been made. Each is taken as a monomer, though some, such as BH3 and many of Al's, dimerise. Formulas show which atoms are joined, and no multiple bonds.", "method": {"program": "PySCF 2.15.1, in Gaussian basis sets with density fitting. Elements beyond Kr have scalar-relativistic core potentials, and lighter ones no relativity.", "search": "The learned potential OrbMol-v2 searched each molecule's shapes, conformers and spins. It sought the path from random guesses with the bonds half made, and by drawing the free molecules together, and followed each saddle down on both sides. Isomers of one complex are taken to interconvert freely.", "structures": "The lowest few forms of each molecule and the lowest path's saddles were relaxed in ωB97X-D3(BJ), in def2-TZVP with def2-SVP on C and H. So were that path's intermediates, and the reactants' complex and the deepest one where the potential binds them by over 34 kJ/mol, in one whole spin. That functional also gave the harmonic vibrations (by finite differences), the dipoles, the Mayer bond orders and the Hirshfeld charges, whose free atoms are spherical, spin-restricted Hartree–Fock ones. A structure that is marked as repeated is ωB97X-V's instead, as are its vibrations.", "energies": "Single points on those structures in def2-TZVPD, with no counterpoise correction. ωB97M-V is the main method, and each molecule has the spin that is lowest in it. Open shells are unrestricted, and so is a singlet saddle, pair's complex or molecule with a partly filled d shell, where ωB97X-D3(BJ) finds that lower. Those states were tested for stability only in that functional, from which the others start. The d⁰ molecules of Cr, Ru and Os were tested too, unless a doubt says otherwise, but are taken as open shells only where all four functionals prefer that by 8 kJ/mol or more, since exact exchange favours it. Other singlet molecules are restricted and untested. r²SCAN has no exact exchange, and usually puts barriers too low. Spin–orbit coupling is left out, but for the levels of free O, OH and halogen atoms, which are from separate first-order PBE0 runs in our DFT code.", "CCSD(T)": "On restricted Hartree–Fock orbitals with a frozen core, in def2-TZVPP, plus MP2's change on going to def2-QZVPP. It isn't extrapolated to a complete basis. Transition metals' outer s and p shells, and the d shells of Ga to Br and In to I, are correlated in these valence bases with no counterpoise correction, which overbinds their saddles and complexes (by up to 26 kJ/mol, or 39%, in a few tests in MP2).", "thermal_terms": "Ideal gases at 1 bar, of rigid rotors with unscaled harmonic vibrations, each in one conformer. The entropy of modes under about 100 cm⁻¹ is damped by Grimme's formula. All the methods share these terms.", "rates": "Transition-state theory from the free reactants over each saddle, with Eckart's tunnelling. That is in series with their meeting, as hard spheres 5 Å across, and with the products' parting, by detailed balance with such a meeting (or for a single product, with its falling apart at kT/h). They're forward rates, in the limit of high pressure, with any complex in a steady state. An error of 10 kJ/mol changes one eightfold at 300 °C. The shared entropies' error can be tenfold too, and isn't in the spread."}, "known_errors": ["Against measurements on small molecules, ωB97M-V missed three of our five marks. Its reaction enthalpies are off by 7 kJ/mol on average (8%) in 27 cases with no transition metal, which passed, and by 20 (24%) in 14 with one, which missed. Its 16 rates of abstraction are off threefold on average, which passed. Its 12 other rates are off twentyfold, and their changes between like cases by 106%, which missed. The worst are its only two of transition metals: Ti(NMe2)4 with NH3 is ten million times too slow, for no known reason, and Fe(CO)4 with H2, which changes spin, 20,000 times too fast. Its 20 activation energies are off by 7 kJ/mol (42%), which missed. In that order CCSD(T), which lacks that Ti case, is off by 6%, 16%, elevenfold, eightfold and 21%. Four more cases have no calculated rate. Nearly all the rates are of silanes and germanes, and none is of Mo, W, Ru, Rh or Ir, nor of an exchange between centres, a silylation, an addition to an oxo or a transfer of O.", "In 47 random cases with a rate, most of them small, a separate search from other random starts gave one over ten times higher in 1 (2%), by 300,000 times, and over ten times lower in 2.", "DFT refines only the potential's lowest saddle for a stage, unless that fails. "], "molecules": {"MoH2(O)Cl2": {"spin": "singlet", "reacting_bonds": ["Mo–Cl 2.27 Å, order 1.02"], "charges_e": ["Mo +0.71"], "dipole_D": 0.7, "symmetry_number": 1}, "H2": {"spin": "singlet", "reacting_bonds": ["H–H 0.76 Å, order 1.00"], "dipole_D": 0.0, "symmetry_number": 2}, "MoH3(O)Cl": {"spin": "singlet", "reacting_bonds": ["Mo–H 1.66 Å, order 0.92"], "charges_e": ["Mo +0.66"], "dipole_D": 0.86, "symmetry_number": 1}, "HCl": {"spin": "singlet", "reacting_bonds": ["H–Cl 1.28 Å, order 0.99"], "dipole_D": 1.26, "symmetry_number": 1}}, "reaction_enthalpy_at_298_K_kJ_mol": {"ωB97M-V": 70.1, "PW6B95-D3(BJ)": 81.4, "PBE0-D3(BJ)": 77.1, "r²SCAN-D4": 90.3, "CCSD(T)": 73.8, "range": "20.2 kJ/mol, 26% of their mean size", "signs": "agree"}, "of_which_zero_point_kJ_mol": 6.5, "reaction_entropy_at_298_K_J_mol_K": 25.6, "ωB97M-V_reaction_free_energy_at_1_bar_kJ_mol": {"100 °C": 60.6, "200 °C": 58.2, "300 °C": 56.1, "400 °C": 54.1}, "paths": [{"whole_spin": "singlet", "tries": 192, "path": "The lowest found. A lower one may exist.", "stages": [{"repeated": "So it was repeated in ωB97X-V, which gave any structure and vibrations here. ", "saddle_between": "the reactants' complex and the products' complex, by descents in DFT", "imaginary_mode_cm-1": "718i", "enthalpy_over_the_free_reactants_at_298_K_kJ_mol": {"ωB97M-V": 132.9, "PW6B95-D3(BJ)": 127.8, "PBE0-D3(BJ)": 118.1, "r²SCAN-D4": 115.4, "CCSD(T)": 125.8, "range": "17.5 kJ/mol, 14% of their mean size", "signs": "agree"}, "of_which_zero_point_kJ_mol": 12.5, "entropy_at_298_K_J_mol_K": -121.9, "parting": ["Mo–Cl 2.59 Å, order 0.58", "H–H 0.95 Å, order 0.41"], "forming": ["Mo–H 1.83 Å, order 0.45", "H–Cl 1.67 Å, order 0.32"], "other_bonds_between_the_two": ["Mo–H 1.96 Å, order 0.24"], "charge_on_the_first_reactants_atoms_e": -0.07, "structure_Å": "Mo 0.00 0.00 0.00; Cl -0.24 2.22 -0.32; Cl 2.01 0.48 1.57; H -0.62 -0.57 1.43; H 1.22 -0.71 -0.88; O -1.15 -0.79 -0.87; H 1.31 -0.97 1.10; H 0.71 -1.56 0.66"}]}], "rates": {"°C": [100, 200, 300, 400], "log10_rate_constant_cm3_per_molecule_and_s": {"ωB97M-V": [-31.2, -27.2, -24.6, -22.7], "PW6B95-D3(BJ)": [-30.5, -26.7, -24.1, -22.3], "PBE0-D3(BJ)": [-29.2, -25.6, -23.2, -21.6], "r²SCAN-D4": [-28.8, -25.3, -23.0, -21.4], "CCSD(T)": [-30.3, -26.4, -24.0, -22.2], "range": [2.4, 1.9, 1.6, 1.3]}, "ωB97M-V_log10_chance_per_collision": [-22.4, -18.5, -15.9, -14.1], "ωB97M-V_limited_at_300_°C_by": "a saddle", "ωB97M-V_tunnelling_factor_at_the_highest_saddle": [1.4, 1.2, 1.2, 1.1]}, "run_times": ["search over shapes, conformers and spins, with the learned potential OrbMol-v2, 4 runs (2 to 6 atoms): 10 to 26 s each on 4 vCPUs (AMD EPYC, Intel Xeon).", "ωB97X-D3(BJ) relaxations and vibrations, and single points in four functionals, in PySCF, 3 runs (6 atoms): 109 to 150 s each on 8 vCPUs (AMD EPYC).", "search for forms with the ligands in other places, with the learned potential OrbMol-v2, 2 runs (6 atoms): 31 to 33 s each on 4 vCPUs (AMD EPYC).", "ωB97X-D3(BJ) relaxations and vibrations, and single points in four functionals, in PySCF, 3 runs (2 to 6 atoms): 8 to 131 s each on 4 vCPUs (AMD EPYC).", "search for a reaction's path, with the learned potential OrbMol-v2, 2 runs (8 atoms): 156 to 300 s each on 16 vCPUs (AMD EPYC, Intel Xeon).", "ωB97X-D3(BJ) saddle search and vibrations, and single points in four functionals, in PySCF (8 atoms): 808 s on 8 vCPUs (AMD EPYC).", "ωB97X-V saddle search and vibrations, and single points in four functionals, in PySCF (8 atoms): 2,058 s on 16 vCPUs (Intel Xeon).", "CCSD(T) in a triple-zeta basis, and MP2 in that and a quadruple-zeta one, in PySCF, 3 runs (6 to 8 atoms): 95 to 685 s each on 8 vCPUs (AMD EPYC).", "CCSD(T) in a triple-zeta basis, and MP2 in that and a quadruple-zeta one, in PySCF, 2 runs (2 atoms): 4 s each on 4 vCPUs (AMD EPYC)."]}